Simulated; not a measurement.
{"title": "N dissolved in TiAl, between its sites and at its vacancies", "series": ["Light impurities in TiAl, at Al vacancies", "Light impurities in TiAl, at Ti vacancies", "Light impurities in TiAl, between the sites", "N in intermetallic compounds, at vacancies", "N in intermetallic compounds, between the sites"], "method": "Plane-wave PAW DFT in VASP 6.6.1, in a neutral periodic cell of the ideal crystal, of fixed size, with no spin–orbit coupling. The supercells have no spin, though PBEsol tested the guest's main structures for a moment. The learned potentials PET-MAD-S 1.6 and PET-OMat-S 1.0 proposed structures and shaped the optimiser's steps, and give none of the values. r²SCAN relaxed them with quicker settings: a coarse 2×2×2 k-mesh, a smearing of 0.2 eV, a cutoff of 400 eV, and softer PAW datasets, some with fewer semicore shells. Those also gave the guest's force constants, by central differences with the host held still. Its final energies are single points at 500 eV, with the recommended or harder datasets, on a 5×5×4 mesh in the coarse mesh's density (Harris's energy), extrapolated from a smearing of 0.1 eV to none. For those each structure was given any symmetry that it had within 0.1 Å, and stretched to those datasets' lattice, which was relaxed at 800 eV. r²SCAN+rVV10, PBEsol and RPBE gave single points at those structures on the coarse mesh, stretched to each one's own lattice (for r²SCAN+rVV10 only to first order, by the pressure), and take r²SCAN's correction for the mesh and its force constants. Each relaxed its own gases and elements.", "search": "Each potential relaxed the guest from starts all over the crystal and within 2.8 Å of each vacancy, and shook the lowest forms. Forms with a neighbour of another element in the vacancy, and the guest at that neighbour's site, were also sought. r²SCAN screened the unlike low ones by single points, and relaxed the likeliest. A lower form can be missed, and the guest meets no other defect or guest. Twenty random cases were searched again, harder and from another seed but with the same potentials. They gave no lower interstitial, and one trap that was 0.04 eV lower. ", "definitions": "A solution energy is that of putting one guest atom in the crystal, in the lowest form found, and is positive where that costs energy. It's static unless it has the zero-point energies, of the guest and the gas alone. At a vacancy the guest may take the empty site or lie beside it, and the removed atom joins its own pure element (face-centred cubic Al; hexagonal close-packed Ti), so those energies are lower in a crystal that is poor in that element, and the sites are not for one equilibrium. A binding energy is that gained when an interstitial guest meets a vacancy that is already there. A solubility is the guests per host atom in equilibrium with 1 bar of each named gas, for an ideal gas and guests that don't meet. Above about −2 it only says how far the guest's activity must fall for the solution to be dilute, and any compound that the guest forms with the host would cap it. Values at a temperature count the guest's own harmonic vibrations and its equivalent places, but not the host's vibrations, expansion, melting or changes of phase, which can be worth a decade or two. A relaxation volume is the defect's swelling of the crystal at a fixed shape: the rise in the cell's pressure times its volume, over the bulk modulus for an even scaling of the perfect crystal. A free crystal's can differ much where the crystal is anisotropic or its atoms shift under pressure, and a small one even in sign. The strain energy is roughly what the even swelling would release, and hasn't been taken off.", "known_errors": "We found no sound measurement for this sort of guest and host, so these values are unchecked. In tests, a still finer mesh moved solution and binding energies by up to 0.07 eV (6%) in eight cases, harder datasets at 600 eV by up to 0.04 eV (1%) in six, and a self-consistent density moved five solution energies by up to 0.03 eV (1%). Seventeen metals' vacancies were within 3% of a second program's. The fine mesh's own correction can be 0.6 eV (20 to 60%), so the other methods, which borrow it, aren't wholly independent. The cell's size wasn't tested. Relaxation volumes come from the coarse mesh, and were up to 12% off for five interstitials, and probably about 20% for copper's vacancy, though one doubtful test gave 50%.", "doubts": ["In tests with spin in another program, r²SCAN gave this crystal moments, alone or around a vacancy, which are probably an error of that functional. These runs leave them out."], "host": {"name": "TiAl", "structure": "CuAu type", "space_group": "P4/mmm (123)", "r²SCAN lattice constants, Å": [2.812, 2.812, 4.065], "r²SCAN bulk modulus, under a uniform stretch with no relaxation, GPa": 121, "supercell": "96 sites, about 11 Å or more from their images", "formation energy, eV per atom": {"r²SCAN": -0.45, "r²SCAN+rVV10": -0.45, "PBEsol": -0.41, "RPBE": -0.4}, "r²SCAN mean Bader charges, e": {"Ti": 0.76, "Al": -0.76}}, "forms": {"as an interstitial": {"solution energy, eV": {"from N₂ gas": {"static": {"r²SCAN": -2.3, "r²SCAN+rVV10": -2.43, "PBEsol": -2.51, "RPBE": -1.68}, "with zero-point energies": {"r²SCAN": -2.28, "r²SCAN+rVV10": -2.41, "PBEsol": -2.49, "RPBE": -1.66}}, "from NH₃, leaving H₂": {"static": {"r²SCAN": -1.3, "r²SCAN+rVV10": -1.44, "PBEsol": -1.29, "RPBE": -0.86}, "with zero-point energies": {"r²SCAN": -1.73, "r²SCAN+rVV10": -1.86, "PBEsol": -1.7, "RPBE": -1.27}}}, "agreement": "r²SCAN, r²SCAN+rVV10, PBEsol and RPBE put the static solution energy from N₂ gas from -2.51 to -1.68 eV, a spread of 36% of r²SCAN's value.", "log₁₀ of the solubility in this form": {"under N₂": {"100 °C": {"r²SCAN": 26.2, "r²SCAN+rVV10": 28.1, "PBEsol": 29.1, "RPBE": 17.8}, "400 °C": {"r²SCAN": 12.4, "r²SCAN+rVV10": 13.4, "PBEsol": 14.0, "RPBE": 7.8}, "800 °C": {"r²SCAN": 6.1, "r²SCAN+rVV10": 6.7, "PBEsol": 7.1, "RPBE": 3.1}}, "under NH₃ and H₂": {"100 °C": {"r²SCAN": 23.0, "r²SCAN+rVV10": 24.7, "PBEsol": 22.6, "RPBE": 16.8}, "400 °C": {"r²SCAN": 13.2, "r²SCAN+rVV10": 14.1, "PBEsol": 12.9, "RPBE": 9.7}, "800 °C": {"r²SCAN": 8.8, "r²SCAN+rVV10": 9.4, "PBEsol": 8.7, "RPBE": 6.6}}}, "r²SCAN's lowest form": {"form": "The guest lies 1.99 Å from the nearest site, which is one of Ti.", "guest's nearest atoms' distances, Å": {"Al": [2.04, 2.04], "Ti": [2.06, 2.06, 2.06, 2.06]}, "guest's Bader charge, e": -2.26, "guest's Bader volume, Å³": 12.8, "quanta of the guest's vibrations, meV": [54, 70, 70], "relaxation volume, Å³": 3.3, "strain energy of the fixed cell, eV": 0.0, "atoms around the guest (x y z from it, Å)": "Al 0.00 0.00 2.04; Al 0.00 0.00 -2.04; Ti -1.46 -1.46 0.00; Ti -1.46 1.46 0.00; Ti 1.46 -1.46 0.00; Ti 1.46 1.46 0.00; Al -2.85 0.00 2.03; Al 2.85 0.00 2.03; Al 0.00 2.85 2.03; Al 0.00 -2.85 2.03; Al -2.85 0.00 -2.03; Al 2.85 0.00 -2.03; Al 0.00 2.85 -2.03; Al 0.00 -2.85 -2.03"}}, "at the Al vacancy": {"lone vacancy's formation energy, eV": {"r²SCAN": 3.06, "r²SCAN+rVV10": 3.13, "PBEsol": 2.88, "RPBE": 2.72}, "solution energy, with the making of the vacancy, eV": {"from N₂ gas": {"static": {"r²SCAN": -0.03, "r²SCAN+rVV10": -0.09, "PBEsol": -0.28, "RPBE": 0.3}, "with zero-point energies": {"r²SCAN": -0.01, "r²SCAN+rVV10": -0.07, "PBEsol": -0.26, "RPBE": 0.32}}, "from NH₃, leaving H₂": {"static": {"r²SCAN": 0.96, "r²SCAN+rVV10": 0.91, "PBEsol": 0.95, "RPBE": 1.12}, "with zero-point energies": {"r²SCAN": 0.54, "r²SCAN+rVV10": 0.49, "PBEsol": 0.54, "RPBE": 0.71}}}, "binding energy, eV": {"static": {"r²SCAN": 0.79, "r²SCAN+rVV10": 0.79, "PBEsol": 0.65, "RPBE": 0.74}, "with zero-point energies": {"r²SCAN": 0.79, "r²SCAN+rVV10": 0.78, "PBEsol": 0.64, "RPBE": 0.74}}, "agreement": "r²SCAN, r²SCAN+rVV10, PBEsol and RPBE put the static binding energy from 0.65 to 0.79 eV, a spread of 18% of r²SCAN's value.", "log₁₀ of the vacancies per host atom that would trap half of the guests": {"100 °C": {"r²SCAN": -11.3, "r²SCAN+rVV10": -11.2, "PBEsol": -9.3, "RPBE": -10.6}, "400 °C": {"r²SCAN": -6.5, "r²SCAN+rVV10": -6.5, "PBEsol": -5.4, "RPBE": -6.1}, "800 °C": {"r²SCAN": -4.3, "r²SCAN+rVV10": -4.3, "PBEsol": -3.6, "RPBE": -4.1}}, "in r²SCAN": {"form": "The guest lies 1.9 Å from the nearest site, which is one of Al. Site with no atom of its own within 0.7 Å: Al (2.2 Å from the guest).", "guest's nearest atoms' distances, Å": {"Al": [1.96], "Ti": [2.02, 2.02, 2.02, 2.02]}, "guest's Bader charge, e": -2.01, "guest's Bader volume, Å³": 13.5, "quanta of the guest's vibrations, meV": [56, 72, 72], "relaxation volume, Å³": 0.2, "strain energy of the fixed cell, eV": 0.0, "atoms around the guest (x y z from it, Å)": "Al 0.00 0.00 -1.96; Ti 1.42 -1.42 0.18; Ti 1.42 1.42 0.18; Ti -1.42 -1.42 0.18; Ti -1.42 1.42 0.18; Al 0.00 2.84 -1.90; Al 0.00 -2.84 -1.90; Al -2.84 0.00 -1.90; Al 2.84 0.00 -1.90"}}, "at the Ti vacancy": {"lone vacancy's formation energy, eV": {"r²SCAN": 2.07, "r²SCAN+rVV10": 2.14, "PBEsol": 1.97, "RPBE": 1.8}, "solution energy, with the making of the vacancy, eV": {"from N₂ gas": {"static": {"r²SCAN": -0.26, "r²SCAN+rVV10": -0.33, "PBEsol": -0.46, "RPBE": 0.11}, "with zero-point energies": {"r²SCAN": -0.25, "r²SCAN+rVV10": -0.31, "PBEsol": -0.44, "RPBE": 0.13}}, "from NH₃, leaving H₂": {"static": {"r²SCAN": 0.73, "r²SCAN+rVV10": 0.67, "PBEsol": 0.77, "RPBE": 0.93}, "with zero-point energies": {"r²SCAN": 0.3, "r²SCAN+rVV10": 0.25, "PBEsol": 0.35, "RPBE": 0.51}}}, "binding energy, eV": {"static": {"r²SCAN": 0.04, "r²SCAN+rVV10": 0.03, "PBEsol": -0.09, "RPBE": 0.02}, "with zero-point energies": {"r²SCAN": 0.04, "r²SCAN+rVV10": 0.04, "PBEsol": -0.08, "RPBE": 0.02}}, "agreement": "r²SCAN, r²SCAN+rVV10, PBEsol and RPBE put the static binding energy from -0.09 to 0.04 eV, and differ on its sign.", "note": "The guest is hardly bound, or repelled, at the places tried near that vacancy, and one further off may bind it more.", "log₁₀ of the vacancies per host atom that would trap half of the guests": {"100 °C": {"r²SCAN": -1.5, "r²SCAN+rVV10": -1.4, "PBEsol": 0.2, "RPBE": -1.2}, "400 °C": {"r²SCAN": -1.3, "r²SCAN+rVV10": -1.2, "PBEsol": -0.3, "RPBE": -1.1}, "800 °C": {"r²SCAN": -1.2, "r²SCAN+rVV10": -1.1, "PBEsol": -0.6, "RPBE": -1.1}}, "in r²SCAN": {"form": "The guest lies 1.91 Å from the nearest site, which is one of Ti. Site with no atom of its own within 0.7 Å: Ti (1.9 Å from the guest).", "guest's nearest atoms' distances, Å": {"Al": [1.98, 1.98], "Ti": [2.0, 2.0, 2.14]}, "guest's Bader charge, e": -2.14, "guest's Bader volume, Å³": 14.7, "quanta of the guest's vibrations, meV": [50, 65, 70], "relaxation volume, Å³": -2.1, "strain energy of the fixed cell, eV": 0.0, "atoms around the guest (x y z from it, Å)": "Al 0.00 0.00 1.98; Al 0.00 0.00 -1.98; Ti 1.37 1.45 0.00; Ti -1.45 -1.37 0.00; Ti -1.52 1.52 0.00; Al -0.07 -2.80 2.03; Al 2.80 0.07 2.03; Al -0.07 -2.80 -2.03; Al 2.80 0.07 -2.03"}}}, "run_times": ["a perfect crystal, relaxed in r²SCAN in VASP, 4 runs (1 to 2 atoms): 39 to 251 s each on 32 vCPUs (AMD EPYC).", "a perfect crystal, relaxed in PBEsol in VASP, 3 runs (1 to 2 atoms): 27 to 151 s each on 32 vCPUs (AMD EPYC, Intel Xeon).", "a perfect crystal, relaxed in RPBE in VASP, 3 runs (1 to 2 atoms): 27 to 138 s each on 32 vCPUs (AMD EPYC).", "a perfect crystal, relaxed in r²SCAN+rVV10 in VASP, 3 runs (1 to 2 atoms): 52 to 262 s each on 32 vCPUs (AMD EPYC).", "a reference gas, relaxed in r²SCAN in VASP, with its vibrations, 3 runs (2 to 4 atoms): 197 to 542 s each on 16 vCPUs (AMD EPYC).", "a reference gas, relaxed in PBEsol in VASP, with its vibrations, 3 runs (2 to 4 atoms): 131 to 211 s each on 16 vCPUs (AMD EPYC).", "a reference gas, relaxed in RPBE in VASP, with its vibrations, 3 runs (2 to 4 atoms): 90 to 210 s each on 16 vCPUs (AMD EPYC).", "a reference gas, relaxed in r²SCAN+rVV10 in VASP, with its vibrations, 3 runs (2 to 4 atoms): 550 to 1,448 s each on 16 vCPUs (AMD EPYC).", "single points in r²SCAN and r²SCAN+rVV10 in VASP, with Bader charges by critic2, and r²SCAN's levels on the fine mesh, 8 runs (95 to 97 atoms): 2,831 to 6,192 s each on 32 vCPUs (AMD EPYC, Intel Xeon).", "a PBEsol single point in VASP, on the coarse mesh, 8 runs (95 to 97 atoms): 485 to 702 s each on 16 vCPUs (AMD EPYC, Intel Xeon).", "a RPBE single point in VASP, on the coarse mesh, 8 runs (95 to 97 atoms): 530 to 768 s each on 16 vCPUs (AMD EPYC).", "a search for forms and paths with the learned potential PET-MAD-S 1.6, which only proposes structures (97 atoms): 803 s on 8 vCPUs (AMD EPYC).", "a search for forms and paths with the learned potential PET-OMat-S 1.0, which only proposes structures (97 atoms): 985 s on 8 vCPUs (AMD EPYC).", "the choice of the next runs, with any further paths from the learned potential PET-MAD-S 1.6, 4 runs: 2 s each on 4 vCPUs (AMD EPYC, Intel Xeon).", "a r²SCAN single point in VASP, to screen a proposed structure, 20 runs (95 to 97 atoms): 527 to 2,543 s each on 16 vCPUs (AMD EPYC, Intel Xeon).", "a r²SCAN relaxation in VASP, with the guest's force constants, 4 runs (96 to 97 atoms): 1,592 to 3,541 s each on 32 vCPUs (AMD EPYC, Intel Xeon).", "a r²SCAN search for a saddle in VASP, with the guest's force constants and a descent to its ends, 2 runs (97 atoms): 3,300 to 5,330 s each on 32 vCPUs (AMD EPYC).", "PBEsol single points in VASP, with and without spin, 4 runs (96 to 97 atoms): 1,229 to 1,687 s each on 16 vCPUs (AMD EPYC).", "a search for single sites' forms with the learned potential PET-MAD-S 1.6, which only proposes structures, 2 runs (95 atoms): 274 to 275 s each on 4 vCPUs (AMD EPYC).", "a search for single sites' forms with the learned potential PET-OMat-S 1.0, which only proposes structures, 2 runs (95 atoms): 157 to 168 s each on 4 vCPUs (AMD EPYC).", "a r²SCAN relaxation in VASP, 3 runs (95 atoms): 1,170 to 1,237 s each on 32 vCPUs (AMD EPYC, Intel Xeon).", "a search for the guest's forms at a vacancy with the learned potential PET-MAD-S 1.6, which only proposes structures, 4 runs (96 atoms): 128 to 206 s each on 8 vCPUs (AMD EPYC, Intel Xeon).", "a search for the guest's forms at a vacancy with the learned potential PET-OMat-S 1.0, which only proposes structures, 2 runs (96 atoms): 68 to 84 s each on 8 vCPUs (Intel Xeon)."]}